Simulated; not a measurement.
{"property": "nucleation of a metal on a surface: a small cluster, flat against heaped", "metal": "Mo", "atoms": 6, "substrate": "hydroxylated α-Al₂O₃(0001), with 15.3 bridging OH per nm²", "series": ["Mo clusters on hydroxylated α-Al₂O₃(0001), with 15.3 bridging OH per nm², by the number of atoms", "Clusters of 6 atoms on hydroxylated α-Al₂O₃(0001), with 15.3 bridging OH per nm², by the metal", "Clusters of 6 Mo atoms, by the substrate"], "slab": "The slab was cut from the bulk crystal, with 4 Al–O₃–Al layers, of which the lowest is held. Each outer Al was replaced by three H. Its back is bare and relaxed. Its cell has 154 atoms.", "method": "Plane-wave PAW DFT, with a dipole correction, a 2×2 k-mesh and 0.03 eV of Gaussian smearing, from which the energies are extrapolated to none. r²SCAN+rVV10 (cutoff 570 eV) chose the structures. PBEsol (510 eV) and rev-vdW-DF2 (510 eV) relaxed those again wherever they give a value, with no wider search. All are on r²SCAN+rVV10's lattice. HSE06+D3(BJ) (510 eV) gives single points on r²SCAN+rVV10's structures. In the DFT code each final energy had a search for lower electronic states with collinear spins, which doesn't try every magnetic order. There is no spin–orbit, zero-point or thermal term, and no vibrations were calculated. The free atom is in each method's lowest state, which needn't be the real atom's.", "search": "The learned potentials PET-MAD-S v1.6.0 and PET-OMat-S v1.0.0 (with D3) and a third one relaxed 506 random, grown and altered starts, and any that split or came within 4.3 Å of its periodic image was dropped. r²SCAN+rVV10 at 450 eV on a 1×1 k-mesh shifted off Γ began to relax 19 of their low structures, and went on with 7, of which 3 had the full settings. A potential also chose some of the relaxations' steps, but every structure here ends on DFT's own forces (at most 0.06 eV/Å, or 0.08 in the other relaxed methods).", "definitions": "A cluster is heaped if an atom sits on top of others, or stands over 1.2 Å above one and clearly further from the slab, so an upright one counts. Any other is called flat, and can be tilted, puckered or even three-dimensional. Either may be a saddle. One under which a bond of the slab has parted counts apart, as reacted. Reactions, alloying and defects weren't searched for. But for their difference, the energies are of the lower of flat and heaped, and a positive binding is a gain.", "known_errors": "This method missed our own marks against measurements. In r²SCAN+rVV10, dimers' binding on metals had a median error of 47% (0.09 eV; always guessing the measured median gives 34%), too strong in 6 of 14, with the right sign in 10 of 11 changes over 0.1 eV. Lone atoms' binding, nearly all on metals, had a median error of 26% (0.53 eV; always guessing the measured median gives 15%), too strong in 21 of 26, with the right sign in 48 of 62 changes over 0.1 eV. Whether the flat cluster of six is the lower gave the observed wetting in 50 of 59 pairs, and wrongly said 'wets' in 9 and 'does not wet' in 0, while guessing that metals alone are wetted gets 50. No nitride, silica or passivated face was among these. A search of twice the effort from another seed, on 25 random pairs of this sort, ended over 0.1 eV lower for 8 of 129 structures and as much higher for 1 (by at most 1.2 eV, or 11% of that one's binding against free atoms). It found 6 forms that the first hadn't, and missed 3. With a denser mesh (and a metal one layer thicker) or a wider sheet, the binding per atom of 12 clusters of four against free atoms moved by at most 0.09 eV (2%). Heaped less flat moved by at most 0.11 eV (10% of its mean size), but for one case whose new search missed the lowest heap, by 2.0 eV.", "doubts": ["Some of these results are doubtful; see the notes after them."], "energies_eV": {"binding per atom, against lone adatoms": {"r²SCAN+rVV10": 2.48, "PBEsol": 3.79, "rev-vdW-DF2": 3.46, "HSE06+D3(BJ)": 2.13}, "binding of the last atom, against a lone adatom": {"r²SCAN+rVV10": 3.4, "PBEsol": 5.01, "rev-vdW-DF2": 4.51}, "energy per atom over the bulk metal": {"r²SCAN+rVV10": 2.96, "PBEsol": 2.9, "rev-vdW-DF2": 2.78}, "binding per atom, against free atoms": {"r²SCAN+rVV10": 3.03, "PBEsol": 4.22, "rev-vdW-DF2": 3.98, "HSE06+D3(BJ)": 2.88}, "binding against two clusters, of 4 and 2 atoms": {"r²SCAN+rVV10": 4.22, "PBEsol": 5.17, "rev-vdW-DF2": 4.57, "HSE06+D3(BJ)": 3.78}, "binding against two clusters, of 3 and 3 atoms": {"r²SCAN+rVV10": 5.5, "PBEsol": 6.16, "rev-vdW-DF2": 5.6}}, "agreement_on_the_sign": {"binding per atom, against lone adatoms": "all 4 methods agree"}, "forms_not_found": {"flat": "Of the flat structures that r²SCAN+rVV10 followed, 7 became heaped."}, "reacted_over_the_lowest_intact_in_r²SCAN+rVV10_eV": -1.94, "structures_in_r²SCAN+rVV10": {"surface_cell_ang": [[12.58, 0.0], [-6.29, 10.89]], "heaped": {"shape": "three-dimensional", "raised_atoms": 4, "distances_between_neighbours_ang": [2.14, 2.29, 2.3, 2.3, 2.31, 2.51, 2.54, 2.67, 2.7, 2.7, 2.73, 2.76], "each_atom's_nearest_in_the_slab_ang": ["H 4.53", "H 3.41", "H 2.97", "O 2.24", "O 2.22", "H 4.40"], "heights_over_the_clean_slab's_highest_atom_but_H_ang": [4.68, 4.18, 3.8, 2.2, 2.19, 4.7], "largest_move_of_a_slab_atom_but_H_ang": 0.11, "bader_charge_e": 0.16, "atoms'_Hirshfeld_moments_muB": [0.0, 0.0, 0.0, 0.0, 0.0, 0.0], "moment_of_the_cell_muB": 0.0, "highest_filled_and_lowest_empty_level_on_the_mesh_from_the_vacuum_eV": [-3.38, -2.47], "binding_within_the_cluster_lifted_off_and_frozen_eV": 15.16, "binding_of_that_frozen_cluster_to_the_slab_eV": 3.02, "distance_to_its_periodic_image_ang": 9.4, "atoms_from_its_middle_ang": ["Mo -0.50 -1.29 1.05", "Mo 1.58 -0.46 0.56", "Mo -1.65 0.52 0.18", "Mo -0.14 -1.09 -1.42", "Mo 0.44 0.97 -1.43", "Mo 0.28 1.36 1.07"], "nearest_slab_atoms_ang": ["O 0.53 1.30 -3.63", "O -0.34 -1.37 -3.64", "H -1.26 -1.03 -3.76", "H 1.28 1.93 -3.74", "H -1.84 0.84 -2.77", "H 2.39 -0.59 -2.75", "H -1.09 3.05 -2.75", "H -0.99 -3.65 -2.78", "O -2.06 0.83 -3.73"]}, "reacted": {"shape": "three-dimensional", "distances_between_neighbours_ang": [2.33, 2.33, 2.39, 2.42, 2.43, 2.44, 2.44, 2.5, 2.57, 2.66, 2.67, 2.68], "each_atom's_nearest_in_the_slab_ang": ["H 3.40", "H 3.46", "H 1.95", "O 2.19, O 2.28, H 2.48", "H 1.89, O 2.46", "O 2.22, H 2.27, O 2.34"], "heights_over_the_clean_slab's_highest_atom_but_H_ang": [4.06, 3.82, 4.0, 1.71, 2.34, 1.87], "slab_bonds_parted": {"H–O": 1}, "largest_move_of_a_slab_atom_but_H_ang": 0.09, "bader_charge_e": 1.29, "atoms'_Hirshfeld_moments_muB": [0.0, 0.0, 0.0, 0.0, 0.0, 0.0], "moment_of_the_cell_muB": 0.0, "highest_filled_and_lowest_empty_level_on_the_mesh_from_the_vacuum_eV": [-3.47, -2.88], "distance_to_its_periodic_image_ang": 9.9, "atoms_from_its_middle_ang": ["Mo 0.02 -1.30 1.09", "Mo 1.32 0.69 0.86", "Mo -1.08 0.95 1.04", "Mo 0.26 1.23 -1.26", "Mo -1.57 -0.60 -0.63", "Mo 1.05 -0.96 -1.10"], "nearest_slab_atoms_ang": ["H -2.29 1.13 -0.47", "O 0.40 -0.06 -3.03", "H -0.49 -2.28 -2.12", "O 1.12 2.52 -2.92", "O 2.06 -2.05 -2.90", "O -2.41 -0.56 -2.94", "H -1.55 2.69 -2.12", "H -1.65 0.05 -3.05", "O -1.43 2.22 -2.96", "H 2.85 -1.47 -2.99", "H 3.09 0.76 -2.12", "H 1.90 3.11 -2.83", "Al 1.54 1.00 -3.93", "O -0.52 -2.56 -3.09", "H -3.66 1.28 -2.10", "Al 0.60 -1.52 -4.21", "O 3.08 0.58 -3.07", "H -0.18 4.38 -2.10"]}}, "states_in_HSE06+D3(BJ)": {"heaped": {"moment_of_the_cell_muB": 0.0, "highest_filled_and_lowest_empty_level_on_the_mesh_from_the_vacuum_eV": [-3.57, -2.22]}, "clean slab": {"band_edges_from_the_vacuum_on_a_3x3_mesh_through_Gamma_eV": [-6.32, -0.63]}}, "lone_adatom": {"binding_against_the_free_atom_eV": {"r²SCAN+rVV10": 0.55, "PBEsol": 0.43, "rev-vdW-DF2": 0.52, "HSE06+D3(BJ)": 0.75}, "in_r²SCAN+rVV10": {"each_atom's_nearest_in_the_slab_ang": ["O 2.47, H 2.81, H 2.81"], "heights_over_the_clean_slab's_highest_atom_but_H_ang": [2.45], "largest_move_of_a_slab_atom_but_H_ang": 0.04, "bader_charge_e": 0.06, "atoms'_Hirshfeld_moments_muB": [5.6], "moment_of_the_cell_muB": 6.0, "highest_filled_and_lowest_empty_level_on_the_mesh_from_the_vacuum_eV": [-3.57, -1.85]}}, "free_atom's_unpaired_electrons": {"r²SCAN+rVV10": 6.0, "PBEsol": 6.0, "rev-vdW-DF2": 6.0, "HSE06+D3(BJ)": 6.0}, "bulk_metal_cohesive_energy_eV": {"r²SCAN+rVV10": 5.99, "PBEsol": 7.12, "rev-vdW-DF2": 6.76}, "clean_slab_in_r²SCAN+rVV10": {"band_edges_from_the_vacuum_on_a_3x3_mesh_through_Gamma_eV": [-5.57, -0.57]}, "other_runs": "Those of the lone adatom, the clean slab and the other references are in this pair's record of two atoms, and each smaller cluster's in its own.", "notes_on_the_results": {"doubts": ["With 1, 5 and 6 Mo a reacted structure lies lower in r²SCAN+rVV10, so the intact ones that the energies use are only metastable."]}, "run_times": ["relaxations with a learned potential, and not DFT, 5 runs (160 atoms): 1 to 50 s each on one shared H100.", "search for a cluster's structures on the learned potential PET-MAD-S v1.6.0 (160 atoms): 2,419 s on 8 vCPUs (AMD EPYC).", "search for a cluster's structures on the learned potential PET-OMat-S v1.0.0 (160 atoms): 2,102 s on 8 vCPUs (AMD EPYC).", "r²SCAN+rVV10 points of a first look at a cluster, in the DFT code, 9 runs (160 atoms): 309 to 1,476 s each on 8 vCPUs (AMD EPYC, Intel Xeon).", "r²SCAN+rVV10 points of a first look at a cluster (first steps chosen on PET-MAD-S v1.6.0, corrected to them), in the DFT code, 3 runs (160 atoms): 351 to 377 s each on 8 vCPUs (AMD EPYC).", "r²SCAN+rVV10 points of a first look at a cluster (first steps chosen on PET-OMat-S v1.0.0, corrected to them), in the DFT code, 7 runs (160 atoms): 273 to 718 s each on 8 vCPUs (AMD EPYC, Intel Xeon).", "r²SCAN+rVV10 points that relax a cluster, in the DFT code, 7 runs (160 atoms): 98 to 940 s each on 8 vCPUs (AMD EPYC, Intel Xeon).", "r²SCAN+rVV10 points that relax a cluster, with the search for lower states, in the DFT code, 3 runs (160 atoms): 752 to 4,000 s each on 16 vCPUs (Intel Xeon).", "PBEsol points that relax a cluster, with the search for lower states, in the DFT code (160 atoms): 224 s on 16 vCPUs (AMD EPYC).", "rev-vdW-DF2 points that relax a cluster, with the search for lower states, in the DFT code (160 atoms): 345 s on 16 vCPUs (AMD EPYC).", "HSE06+D3(BJ) single point of a cluster on its slab, with the search for lower states, in the DFT code (160 atoms): 71 s on one H200.", "r²SCAN+rVV10 single points of a cluster lifted off its slab, with the search for lower states, in the DFT code (6 atoms): 248 s on 8 vCPUs (AMD EPYC)."]}